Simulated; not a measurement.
{"series": "Reactions with CH3 in the gas: abstraction, at a precursor's Cl", "what_changes": "the precursor, which may be a fragment of one or the product of its earlier exchanges, and may never have been made", "about": "These values are gathered from the members' own records, and the series may have further members that aren't given here. A pair of members is compared in the methods that have both. The methods disagree on it if two put it in opposite orders, each by more than any stated margin, and it's otherwise too close to tell if one is within that margin. Signs are counted likewise. A percentage is null where the mean size is within the margin. Agreement between methods doesn't show that they're right.", "quantities": [{"quantity": "the reaction's enthalpy at 298 K, in kJ/mol", "methods_and_checks": ["Single points in def2-TZVPD in PySCF, on ωB97X-D3(BJ) structures (or in a few cases ωB97X-V's) that the learned potential OrbMol-v2 proposed, with harmonic thermal terms. Each is one reaction of free molecules in the gas, which was listed by rule, and the pair may react faster in another way. Against measurements on small molecules, ωB97M-V missed three of our five marks. Its reaction enthalpies are off by 7 kJ/mol on average (8%) in 27 cases with no transition metal, which passed, and by 20 (24%) in 14 with one, which missed. Its 16 rates of abstraction are off threefold on average, which passed. Its 12 other rates are off twentyfold, and their changes between like cases by 106%, which missed. The worst are its only two of transition metals: Ti(NMe2)4 with NH3 is ten million times too slow, for no known reason, and Fe(CO)4 with H2, which changes spin, 20,000 times too fast. Its 20 activation energies are off by 7 kJ/mol (42%), which missed. In that order CCSD(T), which lacks that Ti case, is off by 6%, 16%, elevenfold, eightfold and 21%. Four more cases have no calculated rate. Nearly all the rates are of silanes and germanes, and none is of Mo, W, Ru, Rh or Ir, nor of an exchange between centres, a silylation, an addition to an oxo or a transfer of O."], "members": [{"member": "Al(CH3)2Cl + CH3 → Al(CH3)2 + CH3Cl", "ωB97M-V": 168.8, "PW6B95-D3(BJ)": 155.5, "PBE0-D3(BJ)": 152.1, "r²SCAN-D4": 171.4}, {"member": "AlCl3 + CH3 → AlCl2 + CH3Cl", "ωB97M-V": 134.4, "PW6B95-D3(BJ)": 121.6, "PBE0-D3(BJ)": 119.8, "r²SCAN-D4": 139.0}, {"member": "BCl3 + CH3 → BCl2 + CH3Cl", "ωB97M-V": 150.0, "PW6B95-D3(BJ)": 139.2, "PBE0-D3(BJ)": 139.5, "r²SCAN-D4": 146.8}, {"member": "Co(tmeda)Cl2 + CH3 → Co(tmeda)Cl + CH3Cl (tmeda is tetramethylethylenediamine, C6H16N2) (Co(tmeda)Cl2 as a quartet) (Co(tmeda)Cl as a triplet)", "note": "Its own record has doubts.", "ωB97M-V": 54.8, "PW6B95-D3(BJ)": 56.9, "PBE0-D3(BJ)": 65.7, "r²SCAN-D4": 70.4}, {"member": "CoCl2 + CH3 → CoCl + CH3Cl (CoCl2 as a quartet) (CoCl as a triplet)", "note": "Its own record has doubts.", "ωB97M-V": 36.4, "PW6B95-D3(BJ)": 40.0, "PBE0-D3(BJ)": 50.0, "r²SCAN-D4": 75.4}, {"member": "CrO2Cl2 + CH3 → CrO2Cl + CH3Cl", "note": "Its own record has doubts.", "ωB97M-V": -93.6, "PW6B95-D3(BJ)": -81.2, "PBE0-D3(BJ)": -71.3, "r²SCAN-D4": -7.2}, {"member": "CuCl + CH3 → Cu + CH3Cl", "note": "Its own record has doubts.", "ωB97M-V": 15.8, "PW6B95-D3(BJ)": 0.8, "PBE0-D3(BJ)": 1.9, "r²SCAN-D4": 28.6}, {"member": "GeCl2 + CH3 → GeCl + CH3Cl", "ωB97M-V": 50.7, "PW6B95-D3(BJ)": 55.2, "PBE0-D3(BJ)": 54.9, "r²SCAN-D4": 73.8}, {"member": "GeCl4 + CH3 → GeCl3 + CH3Cl", "ωB97M-V": 25.9, "PW6B95-D3(BJ)": 18.0, "PBE0-D3(BJ)": 24.6, "r²SCAN-D4": 36.4}, {"member": "HfCl4 + CH3 → HfCl3 + CH3Cl", "note": "Its own record has doubts.", "ωB97M-V": 142.8, "PW6B95-D3(BJ)": 144.0, "PBE0-D3(BJ)": 143.6, "r²SCAN-D4": 162.7}, {"member": "InCl3 + CH3 → InCl2 + CH3Cl", "ωB97M-V": 5.5, "PW6B95-D3(BJ)": -4.4, "PBE0-D3(BJ)": -0.3, "r²SCAN-D4": 13.6}, {"member": "IrCl(CO)3 + CH3 → Ir(CO)3 + CH3Cl", "note": "Its own record has doubts.", "ωB97M-V": 36.2, "PW6B95-D3(BJ)": 28.3, "PBE0-D3(BJ)": 28.8, "r²SCAN-D4": 42.1}, {"member": "IrCl3 + CH3 → IrCl2 + CH3Cl (IrCl3 as a triplet) (IrCl2 as a quartet)", "note": "Its own record has doubts.", "ωB97M-V": -132.1, "PW6B95-D3(BJ)": -110.7, "PBE0-D3(BJ)": -105.1, "r²SCAN-D4": -76.1}, {"member": "Mo((CH3)3CN)2Cl2 + CH3 → Mo((CH3)3CN)2Cl + CH3Cl", "ωB97M-V": 45.7, "PW6B95-D3(BJ)": 55.3, "PBE0-D3(BJ)": 60.3, "r²SCAN-D4": 87.1}, {"member": "MoCl4 + CH3 → MoCl3 + CH3Cl (MoCl4 as a triplet) (MoCl3 as a quartet)", "ωB97M-V": -34.2, "PW6B95-D3(BJ)": -15.7, "PBE0-D3(BJ)": -16.4, "r²SCAN-D4": 15.9}, {"member": "MoCl5 + CH3 → MoCl4 + CH3Cl (MoCl4 as a triplet)", "note": "Its own record has doubts.", "ωB97M-V": -196.1, "PW6B95-D3(BJ)": -174.7, "PBE0-D3(BJ)": -171.8, "r²SCAN-D4": -133.0}, {"member": "MoCp2Cl2 + CH3 → MoCp2Cl + CH3Cl (Cp is cyclopentadienyl, C5H5)", "ωB97M-V": -74.0, "PW6B95-D3(BJ)": -66.6, "PBE0-D3(BJ)": -67.6, "r²SCAN-D4": -44.5}, {"member": "MoO2Cl2 + CH3 → MoO2Cl + CH3Cl", "ωB97M-V": 44.8, "PW6B95-D3(BJ)": 55.0, "PBE0-D3(BJ)": 61.0, "r²SCAN-D4": 93.5}, {"member": "MoOCl3 + CH3 → MoOCl2 + CH3Cl (MoOCl2 as a triplet)", "ωB97M-V": -42.3, "PW6B95-D3(BJ)": -27.0, "PBE0-D3(BJ)": -24.5, "r²SCAN-D4": 10.6}, {"member": "MoOCl4 + CH3 → MoOCl3 + CH3Cl", "note": "Its own record has doubts.", "ωB97M-V": -176.2, "PW6B95-D3(BJ)": -155.2, "PBE0-D3(BJ)": -149.3, "r²SCAN-D4": -103.5}, {"member": "Nb(CH3)3Cl2 + CH3 → Nb(CH3)3Cl + CH3Cl", "ωB97M-V": 9.4, "PW6B95-D3(BJ)": 20.3, "PBE0-D3(BJ)": 21.1, "r²SCAN-D4": 56.0}, {"member": "NbCl5 + CH3 → NbCl4 + CH3Cl", "ωB97M-V": -91.2, "PW6B95-D3(BJ)": -72.9, "PBE0-D3(BJ)": -69.6, "r²SCAN-D4": -29.1}, {"member": "Ni(tmeda)Cl2 + CH3 → Ni(tmeda)Cl + CH3Cl (tmeda is tetramethylethylenediamine, C6H16N2) (Ni(tmeda)Cl2 as a triplet)", "note": "Its own record has doubts.", "ωB97M-V": -3.6, "PW6B95-D3(BJ)": -8.7, "PBE0-D3(BJ)": 1.9, "r²SCAN-D4": 29.8}, {"member": "NiCl2 + CH3 → NiCl + CH3Cl (NiCl2 as a triplet)", "note": "Its own record has doubts.", "ωB97M-V": -8.0, "PW6B95-D3(BJ)": -3.4, "PBE0-D3(BJ)": 9.2, "r²SCAN-D4": 66.5}, {"member": "PtCl2(CO)2 + CH3 → PtCl(CO)2 + CH3Cl", "note": "Its own record has doubts.", "ωB97M-V": -35.1, "PW6B95-D3(BJ)": -35.7, "PBE0-D3(BJ)": -30.6, "r²SCAN-D4": -11.4}, {"member": "ReCl5 + CH3 → ReCl4 + CH3Cl (ReCl5 as a triplet) (ReCl4 as a quartet)", "note": "Its own record has doubts.", "ωB97M-V": -106.5, "PW6B95-D3(BJ)": -88.6, "PBE0-D3(BJ)": -85.8, "r²SCAN-D4": -55.9}, {"member": "RhCl(CO)2 + CH3 → Rh(CO)2 + CH3Cl", "note": "Its own record has doubts.", "ωB97M-V": -3.1, "PW6B95-D3(BJ)": -3.0, "PBE0-D3(BJ)": 12.3, "r²SCAN-D4": 61.7}, {"member": "RhCl(PF3)2 + CH3 → Rh(PF3)2 + CH3Cl", "ωB97M-V": -2.2, "PW6B95-D3(BJ)": -4.2, "PBE0-D3(BJ)": 2.5, "r²SCAN-D4": 37.7}, {"member": "RhCl3 + CH3 → RhCl2 + CH3Cl (RhCl2 as a quartet)", "note": "Its own record has doubts.", "ωB97M-V": -168.4, "PW6B95-D3(BJ)": -157.2, "PBE0-D3(BJ)": -157.2, "r²SCAN-D4": -112.6}, {"member": "RuCl2(CO)3 + CH3 → RuCl(CO)3 + CH3Cl", "ωB97M-V": -70.6, "PW6B95-D3(BJ)": -65.9, "PBE0-D3(BJ)": -56.8, "r²SCAN-D4": -21.6}, {"member": "RuCl4 + CH3 → RuCl3 + CH3Cl (RuCl3 as a quartet)", "note": "Its own record has doubts.", "ωB97M-V": -125.0, "PW6B95-D3(BJ)": -109.5, "PBE0-D3(BJ)": -112.6, "r²SCAN-D4": -83.6}, {"member": "ScCl3 + CH3 → ScCl2 + CH3Cl", "ωB97M-V": 131.6, "PW6B95-D3(BJ)": 141.5, "PBE0-D3(BJ)": 147.3, "r²SCAN-D4": 175.0}, {"member": "ScCp2Cl + CH3 → ScCp2 + CH3Cl (Cp is cyclopentadienyl, C5H5)", "ωB97M-V": 125.6, "PW6B95-D3(BJ)": 130.0, "PBE0-D3(BJ)": 127.4, "r²SCAN-D4": 153.2}, {"member": "SiCl(CH3)3 + CH3 → Si(CH3)3 + CH3Cl", "ωB97M-V": 148.6, "PW6B95-D3(BJ)": 135.3, "PBE0-D3(BJ)": 133.3, "r²SCAN-D4": 147.6}, {"member": "SiCl4 + CH3 → SiCl3 + CH3Cl", "ωB97M-V": 109.3, "PW6B95-D3(BJ)": 95.3, "PBE0-D3(BJ)": 95.6, "r²SCAN-D4": 108.2}, {"member": "SiH2Cl2 + CH3 → SiH2Cl + CH3Cl", "ωB97M-V": 113.6, "PW6B95-D3(BJ)": 104.3, "PBE0-D3(BJ)": 102.4, "r²SCAN-D4": 115.8}, {"member": "SiHCl3 + CH3 → SiHCl2 + CH3Cl", "ωB97M-V": 113.6, "PW6B95-D3(BJ)": 101.8, "PBE0-D3(BJ)": 101.2, "r²SCAN-D4": 114.8}, {"member": "SnCl2 + CH3 → SnCl + CH3Cl", "note": "Its own record has doubts.", "ωB97M-V": 41.1, "PW6B95-D3(BJ)": 47.9, "PBE0-D3(BJ)": 46.6, "r²SCAN-D4": 66.0}, {"member": "SnCl4 + CH3 → SnCl3 + CH3Cl", "ωB97M-V": -8.1, "PW6B95-D3(BJ)": -17.5, "PBE0-D3(BJ)": -11.4, "r²SCAN-D4": 0.0}, {"member": "Ta(CH3)3Cl2 + CH3 → Ta(CH3)3Cl + CH3Cl", "note": "Its own record has doubts.", "ωB97M-V": 62.8, "PW6B95-D3(BJ)": 70.2, "PBE0-D3(BJ)": 69.3, "r²SCAN-D4": 95.2}, {"member": "TaCl5 + CH3 → TaCl4 + CH3Cl", "note": "Its own record has doubts.", "ωB97M-V": -13.5, "PW6B95-D3(BJ)": -0.6, "PBE0-D3(BJ)": -0.2, "r²SCAN-D4": 29.1}, {"member": "Ti(CH3)Cl3 + CH3 → Ti(CH3)Cl2 + CH3Cl", "ωB97M-V": 33.5, "PW6B95-D3(BJ)": 45.1, "PBE0-D3(BJ)": 51.5, "r²SCAN-D4": 98.6}, {"member": "Ti(N(CH3)2)2Cl2 + CH3 → Ti(N(CH3)2)2Cl + CH3Cl", "ωB97M-V": 66.1, "PW6B95-D3(BJ)": 75.5, "PBE0-D3(BJ)": 80.5, "r²SCAN-D4": 122.3}, {"member": "TiCl4 + CH3 → TiCl3 + CH3Cl", "ωB97M-V": -9.1, "PW6B95-D3(BJ)": 6.3, "PBE0-D3(BJ)": 14.0, "r²SCAN-D4": 64.8}, {"member": "TiCpCl3 + CH3 → TiCpCl2 + CH3Cl (Cp is cyclopentadienyl, C5H5)", "ωB97M-V": -29.5, "PW6B95-D3(BJ)": -14.0, "PBE0-D3(BJ)": -9.0, "r²SCAN-D4": 36.7}, {"member": "VCl4 + CH3 → VCl3 + CH3Cl (VCl3 as a triplet)", "note": "Its own record has doubts.", "ωB97M-V": -86.7, "PW6B95-D3(BJ)": -70.1, "PBE0-D3(BJ)": -62.7, "r²SCAN-D4": -4.1}, {"member": "VOCl3 + CH3 → VOCl2 + CH3Cl", "ωB97M-V": -66.9, "PW6B95-D3(BJ)": -51.6, "PBE0-D3(BJ)": -42.5, "r²SCAN-D4": 17.6}, {"member": "WCl5 + CH3 → WCl4 + CH3Cl (WCl4 as a triplet)", "note": "Its own record has doubts.", "ωB97M-V": -108.8, "PW6B95-D3(BJ)": -94.0, "PBE0-D3(BJ)": -93.2, "r²SCAN-D4": -64.2}, {"member": "WCl6 + CH3 → WCl5 + CH3Cl", "note": "Its own record has doubts.", "ωB97M-V": -163.9, "PW6B95-D3(BJ)": -134.1, "PBE0-D3(BJ)": -131.6, "r²SCAN-D4": -88.4}, {"member": "WO2Cl2 + CH3 → WO2Cl + CH3Cl", "note": "Its own record has doubts.", "ωB97M-V": 82.1, "PW6B95-D3(BJ)": 90.8, "PBE0-D3(BJ)": 93.9, "r²SCAN-D4": 118.7}, {"member": "WOCl4 + CH3 → WOCl3 + CH3Cl", "note": "Its own record has doubts.", "ωB97M-V": -84.8, "PW6B95-D3(BJ)": -68.6, "PBE0-D3(BJ)": -64.6, "r²SCAN-D4": -28.6}, {"member": "YCl3 + CH3 → YCl2 + CH3Cl", "note": "Its own record has doubts.", "ωB97M-V": 161.8, "PW6B95-D3(BJ)": 154.1, "PBE0-D3(BJ)": 154.8, "r²SCAN-D4": 177.9}, {"member": "ZnCl2 + CH3 → ZnCl + CH3Cl", "ωB97M-V": 73.1, "PW6B95-D3(BJ)": 66.3, "PBE0-D3(BJ)": 67.9, "r²SCAN-D4": 86.5}, {"member": "ZrCl4 + CH3 → ZrCl3 + CH3Cl", "ωB97M-V": 115.9, "PW6B95-D3(BJ)": 121.2, "PBE0-D3(BJ)": 122.5, "r²SCAN-D4": 146.5}], "agreement": {"margin": 4.0, "all methods": {"on_each_member's_sign": {"agree": 41, "disagree": 10, "too_close_to_tell": 3}, "on_each_pair's_order": {"agree": 1291, "disagree": 82, "too_close_to_tell": 58}}, "PW6B95-D3(BJ) against ωB97M-V": {"on_each_member's_sign": {"agree": 46, "disagree": 2, "too_close_to_tell": 6}, "on_each_pair's_order": {"agree": 1360, "disagree": 15, "too_close_to_tell": 56}, "mean_difference": 5.08, "mean_absolute_difference_as_percent_of_the_mean_size": 13.9, "mean_absolute_difference_in_changes_between_members_as_percent_of_their_mean_size": 11.9}, "PBE0-D3(BJ) against ωB97M-V": {"on_each_member's_sign": {"agree": 46, "disagree": 2, "too_close_to_tell": 6}, "on_each_pair's_order": {"agree": 1357, "disagree": 25, "too_close_to_tell": 49}, "mean_difference": 8.46, "mean_absolute_difference_as_percent_of_the_mean_size": 17.3, "mean_absolute_difference_in_changes_between_members_as_percent_of_their_mean_size": 13.4}, "r²SCAN-D4 against ωB97M-V": {"on_each_member's_sign": {"agree": 43, "disagree": 7, "too_close_to_tell": 4}, "on_each_pair's_order": {"agree": 1300, "disagree": 79, "too_close_to_tell": 52}, "mean_difference": 38.2, "mean_absolute_difference_as_percent_of_the_mean_size": 49.0, "mean_absolute_difference_in_changes_between_members_as_percent_of_their_mean_size": 26.6}}}, {"quantity": "the enthalpy of the fastest path's highest saddle over the free reactants at 298 K, in kJ/mol", "methods_and_checks": ["Single points in def2-TZVPD in PySCF, on ωB97X-D3(BJ) structures (or in a few cases ωB97X-V's) that the learned potential OrbMol-v2 proposed, with harmonic thermal terms. Each is one reaction of free molecules in the gas, which was listed by rule, and the pair may react faster in another way. Against measurements on small molecules, ωB97M-V missed three of our five marks. Its reaction enthalpies are off by 7 kJ/mol on average (8%) in 27 cases with no transition metal, which passed, and by 20 (24%) in 14 with one, which missed. Its 16 rates of abstraction are off threefold on average, which passed. Its 12 other rates are off twentyfold, and their changes between like cases by 106%, which missed. The worst are its only two of transition metals: Ti(NMe2)4 with NH3 is ten million times too slow, for no known reason, and Fe(CO)4 with H2, which changes spin, 20,000 times too fast. Its 20 activation energies are off by 7 kJ/mol (42%), which missed. In that order CCSD(T), which lacks that Ti case, is off by 6%, 16%, elevenfold, eightfold and 21%. Four more cases have no calculated rate. Nearly all the rates are of silanes and germanes, and none is of Mo, W, Ru, Rh or Ir, nor of an exchange between centres, a silylation, an addition to an oxo or a transfer of O."], "members": [{"member": "Al(CH3)2Cl + CH3 → Al(CH3)2 + CH3Cl", "ωB97M-V": 159.3, "PW6B95-D3(BJ)": 134.3, "PBE0-D3(BJ)": 127.6, "r²SCAN-D4": 129.0}, {"member": "AlCl3 + CH3 → AlCl2 + CH3Cl", "ωB97M-V": 132.8, "PW6B95-D3(BJ)": 106.9, "PBE0-D3(BJ)": 101.0, "r²SCAN-D4": 101.1}, {"member": "BCl3 + CH3 → BCl2 + CH3Cl", "ωB97M-V": 147.1, "PW6B95-D3(BJ)": 130.8, "PBE0-D3(BJ)": 121.1, "r²SCAN-D4": 125.6}, {"member": "Co(tmeda)Cl2 + CH3 → Co(tmeda)Cl + CH3Cl (tmeda is tetramethylethylenediamine, C6H16N2) (Co(tmeda)Cl2 as a quartet) (Co(tmeda)Cl as a triplet)", "note": "Its own record has doubts.", "ωB97M-V": 91.4, "PW6B95-D3(BJ)": 80.7, "PBE0-D3(BJ)": 88.7, "r²SCAN-D4": 65.7}, {"member": "CoCl2 + CH3 → CoCl + CH3Cl (CoCl2 as a quartet) (CoCl as a triplet)", "note": "Its own record has doubts.", "ωB97M-V": 8.6, "PW6B95-D3(BJ)": 2.3, "PBE0-D3(BJ)": 3.1, "r²SCAN-D4": -16.4}, {"member": "CrO2Cl2 + CH3 → CrO2Cl + CH3Cl", "note": "Its own record has doubts.", "ωB97M-V": 6.1, "PW6B95-D3(BJ)": -10.8, "PBE0-D3(BJ)": -9.4, "r²SCAN-D4": -12.3}, {"member": "CuCl + CH3 → Cu + CH3Cl", "note": "Its own record has doubts.", "ωB97M-V": 57.1, "PW6B95-D3(BJ)": 24.6, "PBE0-D3(BJ)": 24.1, "r²SCAN-D4": 14.7}, {"member": "GeCl4 + CH3 → GeCl3 + CH3Cl", "ωB97M-V": 73.0, "PW6B95-D3(BJ)": 52.9, "PBE0-D3(BJ)": 52.5, "r²SCAN-D4": 51.0}, {"member": "HfCl4 + CH3 → HfCl3 + CH3Cl", "note": "Its own record has doubts.", "ωB97M-V": 121.5, "PW6B95-D3(BJ)": 107.0, "PBE0-D3(BJ)": 102.8, "r²SCAN-D4": 109.5}, {"member": "InCl3 + CH3 → InCl2 + CH3Cl", "ωB97M-V": 60.0, "PW6B95-D3(BJ)": 36.6, "PBE0-D3(BJ)": 37.0, "r²SCAN-D4": 35.2}, {"member": "IrCl(CO)3 + CH3 → Ir(CO)3 + CH3Cl", "note": "Its own record has doubts.", "ωB97M-V": 81.7, "PW6B95-D3(BJ)": 60.2, "PBE0-D3(BJ)": 59.0, "r²SCAN-D4": 55.2}, {"member": "IrCl3 + CH3 → IrCl2 + CH3Cl (IrCl3 as a triplet) (IrCl2 as a quartet)", "note": "Its own record has doubts.", "ωB97M-V": -2.6, "PBE0-D3(BJ)": -1.0, "r²SCAN-D4": 9.6}, {"member": "Mo((CH3)3CN)2Cl2 + CH3 → Mo((CH3)3CN)2Cl + CH3Cl", "ωB97M-V": 87.3, "PW6B95-D3(BJ)": 72.1, "PBE0-D3(BJ)": 71.7, "r²SCAN-D4": 72.7}, {"member": "MoCl4 + CH3 → MoCl3 + CH3Cl (MoCl4 as a triplet) (MoCl3 as a quartet)", "ωB97M-V": 39.4, "PW6B95-D3(BJ)": 26.2, "PBE0-D3(BJ)": 23.6, "r²SCAN-D4": 22.3}, {"member": "MoCl5 + CH3 → MoCl4 + CH3Cl (MoCl4 as a triplet)", "note": "Its own record has doubts.", "ωB97M-V": -2.7, "PW6B95-D3(BJ)": -10.5, "PBE0-D3(BJ)": -4.0, "r²SCAN-D4": 4.0}, {"member": "MoCp2Cl2 + CH3 → MoCp2Cl + CH3Cl (Cp is cyclopentadienyl, C5H5)", "ωB97M-V": 50.4, "PW6B95-D3(BJ)": 32.0, "PBE0-D3(BJ)": 30.1, "r²SCAN-D4": 26.6}, {"member": "MoO2Cl2 + CH3 → MoO2Cl + CH3Cl", "ωB97M-V": 60.9, "PW6B95-D3(BJ)": 43.9, "PBE0-D3(BJ)": 43.5, "r²SCAN-D4": 43.5}, {"member": "MoOCl3 + CH3 → MoOCl2 + CH3Cl (MoOCl2 as a triplet)", "ωB97M-V": 30.3, "PW6B95-D3(BJ)": 15.4, "PBE0-D3(BJ)": 14.5, "r²SCAN-D4": 13.5}, {"member": "MoOCl4 + CH3 → MoOCl3 + CH3Cl", "note": "Its own record has doubts.", "ωB97M-V": -3.4, "PW6B95-D3(BJ)": -16.5, "PBE0-D3(BJ)": -15.0, "r²SCAN-D4": -18.9}, {"member": "Nb(CH3)3Cl2 + CH3 → Nb(CH3)3Cl + CH3Cl", "ωB97M-V": 65.5, "PW6B95-D3(BJ)": 47.5, "PBE0-D3(BJ)": 45.9, "r²SCAN-D4": 45.6}, {"member": "NbCl5 + CH3 → NbCl4 + CH3Cl", "ωB97M-V": 21.2, "PW6B95-D3(BJ)": 6.1, "PBE0-D3(BJ)": 6.5, "r²SCAN-D4": 5.0}, {"member": "Ni(tmeda)Cl2 + CH3 → Ni(tmeda)Cl + CH3Cl (tmeda is tetramethylethylenediamine, C6H16N2) (Ni(tmeda)Cl2 as a triplet)", "note": "Its own record has doubts.", "ωB97M-V": 66.8, "PW6B95-D3(BJ)": 53.9, "PBE0-D3(BJ)": 61.4, "r²SCAN-D4": 58.1}, {"member": "NiCl2 + CH3 → NiCl + CH3Cl (NiCl2 as a triplet)", "note": "Its own record has doubts.", "ωB97M-V": -34.7, "PW6B95-D3(BJ)": -40.7, "PBE0-D3(BJ)": -35.5, "r²SCAN-D4": -32.9}, {"member": "PtCl2(CO)2 + CH3 → PtCl(CO)2 + CH3Cl", "note": "Its own record has doubts.", "ωB97M-V": 52.3, "PW6B95-D3(BJ)": 39.2, "PBE0-D3(BJ)": 44.0, "r²SCAN-D4": 48.2}, {"member": "ReCl5 + CH3 → ReCl4 + CH3Cl (ReCl5 as a triplet) (ReCl4 as a quartet)", "note": "Its own record has doubts.", "ωB97M-V": 8.8, "PW6B95-D3(BJ)": -3.2, "PBE0-D3(BJ)": -4.9, "r²SCAN-D4": -7.4}, {"member": "RhCl(CO)2 + CH3 → Rh(CO)2 + CH3Cl", "note": "Its own record has doubts.", "ωB97M-V": 29.2, "PW6B95-D3(BJ)": 20.9, "PBE0-D3(BJ)": 23.7, "r²SCAN-D4": 27.6}, {"member": "RhCl(PF3)2 + CH3 → Rh(PF3)2 + CH3Cl", "ωB97M-V": 22.1, "PW6B95-D3(BJ)": 13.5, "PBE0-D3(BJ)": 15.7, "r²SCAN-D4": 22.6}, {"member": "RhCl3 + CH3 → RhCl2 + CH3Cl (RhCl2 as a quartet)", "note": "Its own record has doubts.", "ωB97M-V": -83.4, "PW6B95-D3(BJ)": -84.8, "PBE0-D3(BJ)": -83.8, "r²SCAN-D4": -74.5}, {"member": "RuCl2(CO)3 + CH3 → RuCl(CO)3 + CH3Cl", "ωB97M-V": 11.8, "PW6B95-D3(BJ)": 9.1, "PBE0-D3(BJ)": 14.0, "r²SCAN-D4": 18.3}, {"member": "RuCl4 + CH3 → RuCl3 + CH3Cl (RuCl3 as a quartet)", "note": "Its own record has doubts.", "ωB97M-V": -40.8, "PW6B95-D3(BJ)": -43.3, "PBE0-D3(BJ)": -51.2, "r²SCAN-D4": -55.7}, {"member": "ScCl3 + CH3 → ScCl2 + CH3Cl", "ωB97M-V": 94.4, "PW6B95-D3(BJ)": 75.9, "PBE0-D3(BJ)": 74.0, "r²SCAN-D4": 73.5}, {"member": "ScCp2Cl + CH3 → ScCp2 + CH3Cl (Cp is cyclopentadienyl, C5H5)", "ωB97M-V": 108.4, "PW6B95-D3(BJ)": 89.1, "PBE0-D3(BJ)": 86.4, "r²SCAN-D4": 86.4}, {"member": "SiCl(CH3)3 + CH3 → Si(CH3)3 + CH3Cl", "ωB97M-V": 167.4, "PW6B95-D3(BJ)": 147.1, "PBE0-D3(BJ)": 142.4, "r²SCAN-D4": 145.9}, {"member": "SiCl4 + CH3 → SiCl3 + CH3Cl", "ωB97M-V": 132.8, "PW6B95-D3(BJ)": 113.0, "PBE0-D3(BJ)": 109.0, "r²SCAN-D4": 111.6}, {"member": "SiH2Cl2 + CH3 → SiH2Cl + CH3Cl", "ωB97M-V": 141.5, "PW6B95-D3(BJ)": 123.0, "PBE0-D3(BJ)": 118.2, "r²SCAN-D4": 121.4}, {"member": "SiHCl3 + CH3 → SiHCl2 + CH3Cl", "ωB97M-V": 139.3, "PW6B95-D3(BJ)": 120.0, "PBE0-D3(BJ)": 115.5, "r²SCAN-D4": 118.6}, {"member": "SnCl2 + CH3 → SnCl + CH3Cl", "note": "Its own record has doubts.", "ωB97M-V": 76.3, "PW6B95-D3(BJ)": 56.2, "PBE0-D3(BJ)": 53.5, "r²SCAN-D4": 49.3}, {"member": "SnCl4 + CH3 → SnCl3 + CH3Cl", "ωB97M-V": 50.8, "PW6B95-D3(BJ)": 28.4, "PBE0-D3(BJ)": 28.7, "r²SCAN-D4": 25.6}, {"member": "Ta(CH3)3Cl2 + CH3 → Ta(CH3)3Cl + CH3Cl", "note": "Its own record has doubts.", "ωB97M-V": 85.9, "PW6B95-D3(BJ)": 68.7, "PBE0-D3(BJ)": 66.2, "r²SCAN-D4": 68.6}, {"member": "TaCl5 + CH3 → TaCl4 + CH3Cl", "note": "Its own record has doubts.", "ωB97M-V": 42.9, "PW6B95-D3(BJ)": 26.6, "PBE0-D3(BJ)": 25.8, "r²SCAN-D4": 25.3}, {"member": "Ti(CH3)Cl3 + CH3 → Ti(CH3)Cl2 + CH3Cl", "ωB97M-V": 64.0, "PW6B95-D3(BJ)": 47.0, "PBE0-D3(BJ)": 46.1, "r²SCAN-D4": 45.0}, {"member": "Ti(N(CH3)2)2Cl2 + CH3 → Ti(N(CH3)2)2Cl + CH3Cl", "ωB97M-V": 84.5, "PW6B95-D3(BJ)": 67.1, "PBE0-D3(BJ)": 66.6, "r²SCAN-D4": 66.1}, {"member": "TiCl4 + CH3 → TiCl3 + CH3Cl", "ωB97M-V": 43.9, "PW6B95-D3(BJ)": 28.2, "PBE0-D3(BJ)": 28.0, "r²SCAN-D4": 26.9}, {"member": "TiCpCl3 + CH3 → TiCpCl2 + CH3Cl (Cp is cyclopentadienyl, C5H5)", "ωB97M-V": 43.7, "PW6B95-D3(BJ)": 27.7, "PBE0-D3(BJ)": 27.4, "r²SCAN-D4": 25.1}, {"member": "VCl4 + CH3 → VCl3 + CH3Cl (VCl3 as a triplet)", "note": "Its own record has doubts.", "ωB97M-V": 12.6, "PW6B95-D3(BJ)": -2.2, "PBE0-D3(BJ)": -2.3, "r²SCAN-D4": -7.0}, {"member": "VOCl3 + CH3 → VOCl2 + CH3Cl", "ωB97M-V": 16.9, "PW6B95-D3(BJ)": 1.9, "PBE0-D3(BJ)": 2.5, "r²SCAN-D4": 0.1}, {"member": "WCl5 + CH3 → WCl4 + CH3Cl (WCl4 as a triplet)", "note": "Its own record has doubts.", "ωB97M-V": 12.2, "PW6B95-D3(BJ)": -3.0, "PBE0-D3(BJ)": -3.7, "r²SCAN-D4": -7.0}, {"member": "WCl6 + CH3 → WCl5 + CH3Cl", "note": "Its own record has doubts.", "ωB97M-V": 0.7, "PW6B95-D3(BJ)": -12.5, "PBE0-D3(BJ)": -10.5, "r²SCAN-D4": -12.5}, {"member": "WO2Cl2 + CH3 → WO2Cl + CH3Cl", "note": "Its own record has doubts.", "ωB97M-V": 66.2, "PW6B95-D3(BJ)": 50.1, "PBE0-D3(BJ)": 48.7, "r²SCAN-D4": 50.6}, {"member": "WOCl4 + CH3 → WOCl3 + CH3Cl", "note": "Its own record has doubts.", "ωB97M-V": 11.9, "PW6B95-D3(BJ)": -4.6, "PBE0-D3(BJ)": -3.8, "r²SCAN-D4": -6.1}, {"member": "YCl3 + CH3 → YCl2 + CH3Cl", "note": "Its own record has doubts.", "ωB97M-V": 136.2, "PW6B95-D3(BJ)": 116.0, "PBE0-D3(BJ)": 111.1, "r²SCAN-D4": 115.3}, {"member": "ZnCl2 + CH3 → ZnCl + CH3Cl", "ωB97M-V": 100.7, "PW6B95-D3(BJ)": 79.2, "PBE0-D3(BJ)": 78.9, "r²SCAN-D4": 83.5}, {"member": "ZrCl4 + CH3 → ZrCl3 + CH3Cl", "ωB97M-V": 96.1, "PW6B95-D3(BJ)": 80.1, "PBE0-D3(BJ)": 77.6, "r²SCAN-D4": 81.9}], "agreement": {"margin": 4.0, "all methods": {"on_each_member's_sign": {"agree": 42, "disagree": 6, "too_close_to_tell": 5}, "on_each_pair's_order": {"agree": 1233, "disagree": 42, "too_close_to_tell": 103}}, "PBE0-D3(BJ) against ωB97M-V": {"on_each_member's_sign": {"agree": 42, "disagree": 2, "too_close_to_tell": 9}, "on_each_pair's_order": {"agree": 1271, "disagree": 12, "too_close_to_tell": 95}, "mean_difference": -16.1, "mean_absolute_difference_as_percent_of_the_mean_size": 25.5, "mean_absolute_difference_in_changes_between_members_as_percent_of_their_mean_size": 15.2}, "r²SCAN-D4 against ωB97M-V": {"on_each_member's_sign": {"agree": 42, "disagree": 6, "too_close_to_tell": 5}, "on_each_pair's_order": {"agree": 1246, "disagree": 34, "too_close_to_tell": 98}, "mean_difference": -16.4, "mean_absolute_difference_as_percent_of_the_mean_size": 27.9, "mean_absolute_difference_in_changes_between_members_as_percent_of_their_mean_size": 17.3}, "PW6B95-D3(BJ) against ωB97M-V": {"on_each_member's_sign": {"agree": 42, "disagree": 2, "too_close_to_tell": 8}, "on_each_pair's_order": {"agree": 1238, "disagree": 3, "too_close_to_tell": 85}, "mean_difference": -15.8, "mean_absolute_difference_as_percent_of_the_mean_size": 24.3, "mean_absolute_difference_in_changes_between_members_as_percent_of_their_mean_size": 10.5}}}]}